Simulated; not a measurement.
{"formula": "Zn2B2O5", "space_group": "P-1", "property": "infrared spectrum", "method": {"name": "r²SCAN, from the harmonic vibrations at Γ and the Born charges", "program": "dft", "known_error": "In our tests of r²SCAN on 200 measured infrared and Raman lines of 41 crystals, half of the frequencies were within 1.6% and nine in ten within 7%, soft ones worst, but no intensity was compared with a measurement."}, "notes": ["By symmetry, the optical modes are 27Ag, seen in Raman spectra alone; and 24Au, seen in infrared spectra alone.", "Only a few kinds of bond are examined in naming a mode's motion, so it may also stretch others.", "The lines are at their harmonic, transverse frequencies. Stability away from Γ wasn't calculated. Intensities are areas, averaged over directions and for a mole of the formula as it's written. A relative one has the largest as 100, and is null where symmetry forbids the line. Only the main shares of the kinetic energy are given.", "The remaining notes are on the crystal's structure and ground state.", "The gap in r²SCAN is typically 20 to 30% too narrow, by our tests."], "structure": {"cell": {"a": 3.157, "b": 6.106, "c": 9.281, "alpha": 103.92, "beta": 90.57, "gamma": 92.78}, "sites": [["Zn", "2i", 0.2348, 0.3642, 0.0989], ["Zn", "2i", 0.2522, 0.7832, 0.6375], ["B", "2i", 0.3218, 0.3181, 0.6441], ["B", "2i", 0.3172, 0.8797, 0.1695], ["O", "2i", 0.1805, 0.0886, 0.1791], ["O", "2i", 0.2483, 0.275, 0.4961], ["O", "2i", 0.2621, 0.6946, 0.0534], ["O", "2i", 0.2757, 0.5235, 0.7395], ["O", "2i", 0.4657, 0.1392, 0.6996]], "relaxed_in": "r²SCAN", "starting_structure": "a guess, made by putting other elements into another crystal's structure, and relaxing or resizing it with learned potentials"}, "values": {"infrared_active_lines": 24, "strongest_line_cm-1": 1375, "its_intensity_km_per_mol": 2162, "total_intensity_km_per_mol": 7363, "highest_polar_longitudinal_frequency_cm-1": 1538, "lines": [{"frequency_cm-1": 66, "symmetry": "Ag", "relative_intensity": null, "raman_active": true, "kinetic_energy": "Zn 48%, O 44%"}, {"frequency_cm-1": 70, "symmetry": "Au", "relative_intensity": 2, "raman_active": false, "kinetic_energy": "Zn 65%, O 32%"}, {"frequency_cm-1": 88, "symmetry": "Ag", "relative_intensity": null, "raman_active": true, "kinetic_energy": "Zn 52%, O 43%"}, {"frequency_cm-1": 108, "symmetry": "Ag", "relative_intensity": null, "raman_active": true, "kinetic_energy": "Zn 83%"}, {"frequency_cm-1": 115, "symmetry": "Ag", "relative_intensity": null, "raman_active": true, "kinetic_energy": "Zn 91%"}, {"frequency_cm-1": 117, "symmetry": "Au", "relative_intensity": 7, "raman_active": false, "kinetic_energy": "O 50%, Zn 44%"}, {"frequency_cm-1": 136, "symmetry": "Ag", "relative_intensity": null, "raman_active": true, "kinetic_energy": "Zn 66%, O 27%"}, {"frequency_cm-1": 154, "symmetry": "Au", "relative_intensity": 0, "raman_active": false, "kinetic_energy": "Zn 91%"}, {"frequency_cm-1": 173, "symmetry": "Ag", "relative_intensity": null, "raman_active": true, "kinetic_energy": "O 65%, Zn 26%"}, {"frequency_cm-1": 175, "symmetry": "Ag", "relative_intensity": null, "raman_active": true, "kinetic_energy": "Zn 67%, O 32%"}, {"frequency_cm-1": 181, "symmetry": "Au", "relative_intensity": 5, "raman_active": false, "kinetic_energy": "O 74%, Zn 20%"}, {"frequency_cm-1": 202, "symmetry": "Au", "relative_intensity": 0, "raman_active": false, "kinetic_energy": "Zn 51%, O 43%"}, {"frequency_cm-1": 212, "symmetry": "Ag", "relative_intensity": null, "raman_active": true, "kinetic_energy": "Zn 70%, O 26%"}, {"frequency_cm-1": 225, "symmetry": "Au", "relative_intensity": 14, "raman_active": false, "kinetic_energy": "O 66%, Zn 29%", "motion": "stretches Zn–O"}, {"frequency_cm-1": 236, "symmetry": "Ag", "relative_intensity": null, "raman_active": true, "kinetic_energy": "O 71%, Zn 25%", "motion": "stretches Zn–O"}, {"frequency_cm-1": 238, "symmetry": "Au", "relative_intensity": 5, "raman_active": false, "kinetic_energy": "O 57%, Zn 39%", "motion": "stretches Zn–O"}, {"frequency_cm-1": 259, "symmetry": "Au", "relative_intensity": 12, "raman_active": false, "kinetic_energy": "O 69%, Zn 26%", "motion": "stretches Zn–O"}, {"frequency_cm-1": 262, "symmetry": "Ag", "relative_intensity": null, "raman_active": true, "kinetic_energy": "O 85%", "motion": "stretches Zn–O"}, {"frequency_cm-1": 274, "symmetry": "Au", "relative_intensity": 4, "raman_active": false, "kinetic_energy": "O 82%", "motion": "turns B₂O₅ groups"}, {"frequency_cm-1": 285, "symmetry": "Ag", "relative_intensity": null, "raman_active": true, "kinetic_energy": "O 83%", "motion": "stretches Zn–O"}, {"frequency_cm-1": 292, "symmetry": "Ag", "relative_intensity": null, "raman_active": true, "kinetic_energy": "O 89%", "motion": "stretches Zn–O"}, {"frequency_cm-1": 306, "symmetry": "Au", "relative_intensity": 7, "raman_active": false, "kinetic_energy": "O 73%, Zn 19%", "motion": "stretches Zn–O"}, {"frequency_cm-1": 313, "symmetry": "Ag", "relative_intensity": null, "raman_active": true, "kinetic_energy": "O 75%, B 15%", "motion": "shifts B₂O₅ groups"}, {"frequency_cm-1": 333, "symmetry": "Au", "relative_intensity": 4, "raman_active": false, "kinetic_energy": "O 80%, Zn 15%", "motion": "stretches Zn–O"}, {"frequency_cm-1": 351, "symmetry": "Ag", "relative_intensity": null, "raman_active": true, "kinetic_energy": "O 73%, Zn 15%", "motion": "stretches Zn–O"}, {"frequency_cm-1": 357, "symmetry": "Ag", "relative_intensity": null, "raman_active": true, "kinetic_energy": "O 78%", "motion": "stretches Zn–O"}, {"frequency_cm-1": 375, "symmetry": "Au", "relative_intensity": 2, "raman_active": false, "kinetic_energy": "O 84%", "motion": "bends B₂O₅ groups"}, {"frequency_cm-1": 454, "symmetry": "Au", "relative_intensity": 0, "raman_active": false, "kinetic_energy": "O 85%", "motion": "bends B₂O₅ groups"}, {"frequency_cm-1": 463, "symmetry": "Ag", "relative_intensity": null, "raman_active": true, "kinetic_energy": "O 87%", "motion": "bends B₂O₅ groups"}, {"frequency_cm-1": 528, "symmetry": "Ag", "relative_intensity": null, "raman_active": true, "kinetic_energy": "O 79%, B 17%", "motion": "bends B₂O₅ groups"}, {"frequency_cm-1": 529, "symmetry": "Au", "relative_intensity": 0, "raman_active": false, "kinetic_energy": "O 77%, B 22%", "motion": "bends B₂O₅ groups"}, {"frequency_cm-1": 590, "symmetry": "Au", "relative_intensity": 9, "raman_active": false, "kinetic_energy": "O 81%, B 18%", "motion": "bends B₂O₅ groups"}, {"frequency_cm-1": 608, "symmetry": "Ag", "relative_intensity": null, "raman_active": true, "kinetic_energy": "O 79%, B 21%", "motion": "bends B₂O₅ groups"}, {"frequency_cm-1": 663, "symmetry": "Au", "relative_intensity": 18, "raman_active": false, "kinetic_energy": "B 68%, O 31%", "motion": "bends B₂O₅ groups"}, {"frequency_cm-1": 674, "symmetry": "Ag", "relative_intensity": null, "raman_active": true, "kinetic_energy": "B 51%, O 48%", "motion": "bends B₂O₅ groups"}, {"frequency_cm-1": 688, "symmetry": "Ag", "relative_intensity": null, "raman_active": true, "kinetic_energy": "O 69%, B 31%", "motion": "bends B₂O₅ groups"}, {"frequency_cm-1": 695, "symmetry": "Au", "relative_intensity": 0, "raman_active": false, "kinetic_energy": "B 69%, O 31%", "motion": "bends B₂O₅ groups"}, {"frequency_cm-1": 699, "symmetry": "Ag", "relative_intensity": null, "raman_active": true, "kinetic_energy": "B 74%, O 26%", "motion": "bends B₂O₅ groups"}, {"frequency_cm-1": 699, "symmetry": "Au", "relative_intensity": 4, "raman_active": false, "kinetic_energy": "O 70%, B 30%", "motion": "bends B₂O₅ groups"}, {"frequency_cm-1": 818, "symmetry": "Au", "relative_intensity": 0, "raman_active": false, "kinetic_energy": "O 80%, B 19%", "motion": "stretches B–O symmetrically"}, {"frequency_cm-1": 834, "symmetry": "Ag", "relative_intensity": null, "raman_active": true, "kinetic_energy": "O 80%, B 20%", "motion": "stretches B–O symmetrically"}, {"frequency_cm-1": 1010, "symmetry": "Au", "relative_intensity": 12, "raman_active": false, "kinetic_energy": "O 91%", "motion": "stretches B–O symmetrically"}, {"frequency_cm-1": 1016, "symmetry": "Ag", "relative_intensity": null, "raman_active": true, "kinetic_energy": "O 91%", "motion": "stretches B–O symmetrically"}, {"frequency_cm-1": 1155, "symmetry": "Au", "relative_intensity": 77, "raman_active": false, "kinetic_energy": "B 52%, O 48%", "motion": "stretches B–O antisymmetrically"}, {"frequency_cm-1": 1183, "symmetry": "Ag", "relative_intensity": null, "raman_active": true, "kinetic_energy": "B 55%, O 45%", "motion": "stretches B–O antisymmetrically"}, {"frequency_cm-1": 1270, "symmetry": "Au", "relative_intensity": 37, "raman_active": false, "kinetic_energy": "B 70%, O 30%", "motion": "stretches B–O"}, {"frequency_cm-1": 1274, "symmetry": "Ag", "relative_intensity": null, "raman_active": true, "kinetic_energy": "B 67%, O 33%", "motion": "stretches B–O symmetrically"}, {"frequency_cm-1": 1367, "symmetry": "Ag", "relative_intensity": null, "raman_active": true, "kinetic_energy": "B 73%, O 27%", "motion": "stretches B–O antisymmetrically"}, {"frequency_cm-1": 1375, "symmetry": "Au", "relative_intensity": 100, "raman_active": false, "kinetic_energy": "B 75%, O 25%", "motion": "stretches B–O antisymmetrically"}, {"frequency_cm-1": 1423, "symmetry": "Ag", "relative_intensity": null, "raman_active": true, "kinetic_energy": "B 74%, O 26%", "motion": "stretches B–O antisymmetrically"}, {"frequency_cm-1": 1456, "symmetry": "Au", "relative_intensity": 21, "raman_active": false, "kinetic_energy": "B 70%, O 29%", "motion": "stretches B–O antisymmetrically"}]}, "ground_state": {"method": "r²SCAN", "program": "dft", "energy_above_hull_meV_per_atom": 53, "magnetic_order": "none"}, "notes_on_the_results": {"notes": ["The Born charges, as means over directions and each element's atoms, are 2.37 for Zn, 2.27 for B and −1.85 for O. A line's dipole needn't follow from the mean Born charges, since their principal values run from 0.83 to 3.24 for B and from −2.99 to −0.93 for O."]}, "run_times": {"this_property": ["r²SCAN DFPT Γ-point phonons, permittivity and Born charges with their ground state (18 atoms, 60 k-points, further k-points of its own for the field's response): 78 s on 16 vCPUs (Intel Xeon)."]}}